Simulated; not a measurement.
{"material": "R-3m Sb(01-15) on P2₁/m V₂O₅(001)", "family": "metals on semiconductors and insulators", "design": {"substrate": "V2O5", "film": "Sb", "fit": 1}, "method": "One abrupt interface between two stoichiometric slabs in vacuum, at 0 K, with the film strained to the substrate. Indices are on the axes of each space group's standard setting. Each crystal was relaxed beforehand in r²SCAN+rVV10 in VASP. The learned potential PET-MAD ranked its faces and endings, and with D3 chose the arrangement, and but for magnetic metals and some other magnets set the film's thinning and inner displacements and each slab's far face, which DFT holds as they are. r²SCAN+rVV10 in our DFT code (PAW, 480 eV, dipole correction) relaxed up to 6 Å on each side of the interface, and the same atoms of each slab alone, for up to three pairs of endings. The values are those of the pair with the highest work of separation less the cost of its two cuts, which is the potential's less what the bare slabs gain in DFT. Band edges are those of the unstrained bulk crystals in HSE06, plus any spin–orbit shift from r²SCAN in VASP, lined up by the atoms' potentials in each slab's middle, and followed to the interface along any field there.", "check_against_measurements": {"summary": "The barriers were compared with published measurements on 249 pairs, whatever face was measured and with a pair's two barriers related by its measured gap, and were 0.45 eV off for electrons and 0.53 for holes (root mean square), with the largest misses on wide gaps. Their differences between two substrates under one metal beat predicting none, though for electrons only narrowly without the gaps of over 5 eV, but those between two metals on one substrate didn't: they were 0.44 eV off against 0.38, though 70% of those measured at 0.2 eV or more had the right sign. The works were compared with those of 62 pairs, mostly from liquid drops on ceramics or glass and then raised by 28% (the median by which the solid metals' calculated surface energies exceed their liquids' measured surface tensions), and were 0.76 J/m² too high on average, most of all on nitrides, SiC and diamond, and their differences were worse than predicting none (1.04 against 0.54 J/m²). The dipole is unchecked. Where two metals' barriers were calculated to differ by 0.65 eV or more, the measured difference was typically a third of that, so a ranking of metals is the calculation's, and may not hold in real contacts. The 25 electron barriers that were calculated at 0.6 eV or less, with 1.5 eV or more for holes, were 0.5 eV too low on average. About a fifth of the library was added after this comparison: most of its magnets, ordered alloys and semimetals, every crystal of over 24 atoms, and those with Pr, Nd or a noble gas. Eleven electron barriers with those metals, seven of them Cr's, were then 0.77 eV off, or 0.43 without Cr on BN, which was 2.2 eV too low. Three more were stopped unfinished.", "properties": {"electron barrier": {"bar": "missed, with an error in a change of substrate of 0.63 eV, against a bar of 0.40 and 1.31 for predicting no change", "least_change_taken_as_resolved": "0.65 eV"}, "hole barrier": {"bar": "missed, with an error in a change of substrate of 0.80 eV, against a bar of 0.40 and 1.71 for predicting no change", "least_change_taken_as_resolved": "0.8 eV"}}, "failed": {"a barrier's change between two metals on one substrate": "an error of 0.44 eV, against a bar of 0.40 and 0.38 for predicting no change", "work of separation": "an error in a change of 1.04 J/m², against a bar of 0.45 and 0.54 for predicting no change"}}, "known_limit": "Against measurements of liquid metals on crystals with a gap, this method's works of separation did worse than predicting no change. They are those of ideal, clean faces, and can be many times the measured ones, above all on diamond, SiC and nitrides.", "warnings": ["Nothing tests how far the two crystals would react in time, or whether this interface could be grown. Other faces, endings or oxygen contents can give very different values."], "caution": "Some of these results are doubtful; see the notes after them.", "substrate": {"formula": "V2O5", "space_group": "P2_1/m", "lattice_lengths_A": [6.248, 3.549, 6.996], "face": "(001)", "cells_in_the_ending": 1, "outer_planes_before_relaxing": "O, VO at 1.5 Å, O₂ at 2.2 Å, V at 2.8 Å", "on_the_relaxed_bare_face": "each element's outermost atom lies at a depth of 0.0 Å for O and 1.5 Å for V", "hse06_gap_eV": 2.83, "r2scan_rvv10_gap_without_spin_orbit_coupling_eV": 1.75, "spin_orbit_coupling_included": false, "bare_ionisation_energy_eV": 9.77, "bare_electron_affinity_eV": 6.94}, "film": {"formula": "Sb", "space_group": "R-3m", "lattice_lengths_A": [4.33, 4.33, 11.337], "face": "(01-15)", "cells_in_the_ending": 1, "outer_planes_before_relaxing": "Sb, Sb at 0.7 Å, Sb at 1.9 Å, Sb at 2.6 Å", "note": "The lattice lengths are the unstrained crystal's, and the bare levels the strained film's.", "bare_work_function_eV": 4.18}, "fit": "3 cells of Sb(01-15) on 4 of V₂O₅(001), with [3-411] along [1-20], in 88.7 Å² and 204 atoms; the film is strained by −2.8% and −3.8% in the plane and +1.5% along its normal", "values": {"electron_barrier_eV": 0.36, "hole_barrier_eV": 2.47, "work_of_separation_J_per_m2": 0.47, "shortest_distance_across_A": 2.46, "interface_dipole_eV": -3.12}, "standard_errors": {"electron_barrier_eV": 0.2, "hole_barrier_eV": 0.2, "interface_dipole_eV": 0.2}, "definitions": {"electron_barrier_eV": "The substrate's conduction edge less the Fermi level.", "hole_barrier_eV": "The Fermi level less the substrate's valence edge.", "work_of_separation_J_per_m2": "The energy to part the interface into two relaxed slabs, with the film still strained.", "shortest_distance_across_A": "The shortest distance between an atom of the substrate and one of the film.", "interface_dipole_eV": "How far joining raises the film's levels against the substrate's, from where a common vacuum level puts them.", "standard_errors": "Rough allowances for tied endings, a field in a slab, charge in r²SCAN's bands or a semimetal's gap on the k-mesh. They aren't statistical, and leave out the method's own error."}, "search": ["the learned potential PET-MAD, with D3's dispersion, relaxed 32 placings, and has a work of separation of 0.57 J/m² for this one", "V₂O₅ ends, before relaxing and in one cell of its face, in O, VO at 1.5 Å, O₂ at 2.2 Å, V at 2.8 Å", "Sb ends, before relaxing and in one cell of its face, in Sb, Sb at 0.7 Å, Sb at 1.9 Å, Sb at 2.6 Å"], "other_endings": [], "bonding": "shortest distance across 2.46 Å (Sb–O, the film's atom first); contacts within 1.17 times their covalent radii and 0.7 Å of both atoms' shortest: none", "structure": {"cell_A": [[7.098, 6.248, 0.0], [-7.098, 6.248, 0.0], [0.0, 0.0, 46.08]], "symbols": "O O V O O V O O V O O V O O O O V O O V O O V O O V O O O O V O O V O O V O O V O O O O V O O V O O V O O V O O O O V O O V O O V O O V O O O O V O O V O O V O O V O O O O V O O V O O V O O V O O O O V O O V O O V O O V O O O O V O O V O O V O O V O O O O V O O V O O V O O V O O O O V O O V O O V O O V O O O O V O O V O O V O O V O O Sb Sb Sb Sb Sb Sb Sb Sb Sb Sb Sb Sb Sb Sb Sb Sb Sb Sb Sb Sb Sb Sb Sb Sb Sb Sb Sb Sb Sb Sb Sb Sb Sb Sb Sb Sb", "substrate_atoms": 168, "positions_from_the_learned_potential_A": [[-0.88, 8.13, 6.53], [6.21, 5.88, 7.91], [-0.89, 7.73, 8.03], [-2.66, 7.76, 8.64], [-0.89, 9.63, 8.77], [-0.89, 11.16, 9.33], [4.43, 5.21, 9.79], [-0.89, 7.07, 10.27], [-2.67, 7.38, 10.72], [-2.66, 8.91, 11.25], [-0.89, 10.78, 11.42], [4.43, 4.57, 12.02], [-2.66, 6.4, 12.15], [-0.89, 8.2, 13.52], [4.44, 4.15, 13.53], [6.21, 5.95, 14.9], [-0.89, 7.8, 15.05], [-2.66, 7.81, 15.65], [-0.89, 9.67, 15.8], [-0.89, 11.22, 16.33], [4.44, 5.29, 16.8], [-0.89, 7.1, 17.25], [-2.66, 7.41, 17.72], [-2.66, 8.96, 18.25], [-0.89, 10.83, 18.4], [4.44, 4.58, 19.0], [-2.66, 6.44, 19.15], [-0.89, 8.24, 20.52], [4.44, 4.18, 20.53], [6.23, 6.02, 21.92], [-0.89, 7.87, 22.03], [-2.67, 7.88, 22.66], [-0.89, 9.75, 22.8], [-0.9, 11.28, 23.33], [4.43, 5.34, 23.79], [-0.89, 7.22, 24.3], [-2.67, 7.53, 24.71], [-2.68, 9.04, 25.3], [-0.91, 10.92, 25.39], [4.43, 4.74, 26.0], [-2.65, 6.53, 26.17], [4.42, 4.34, 27.54], [-4.43, 8.13, 6.53], [2.66, 5.88, 7.91], [-4.43, 7.73, 8.03], [0.89, 1.51, 8.64], [2.66, 3.38, 8.77], [2.66, 4.91, 9.33], [0.88, 5.21, 9.79], [-4.44, 7.07, 10.27], [0.88, 1.13, 10.72], [0.89, 2.66, 11.25], [2.66, 4.53, 11.42], [0.88, 4.57, 12.02], [-6.21, 6.4, 12.15], [-4.44, 8.2, 13.52], [0.89, 4.15, 13.53], [2.66, 5.95, 14.9], [-4.44, 7.8, 15.05], [0.89, 1.56, 15.65], [2.66, 3.43, 15.8], [2.66, 4.97, 16.33], [0.89, 5.29, 16.8], [-4.44, 7.1, 17.25], [0.89, 1.16, 17.72], [0.89, 2.71, 18.25], [2.66, 4.58, 18.4], [0.89, 4.58, 19.0], [-6.21, 6.44, 19.15], [-4.44, 8.24, 20.52], [0.89, 4.18, 20.53], [2.65, 6.02, 21.91], [-4.43, 7.88, 22.03], [0.89, 1.63, 22.65], [2.66, 3.5, 22.79], [2.67, 5.04, 23.31], [0.89, 5.34, 23.8], [-4.43, 7.18, 24.3], [0.89, 1.28, 24.68], [0.9, 2.79, 25.23], [2.66, 4.68, 25.41], [0.88, 4.77, 25.93], [-6.22, 6.55, 26.18], [0.81, 4.25, 27.46], [2.66, 8.13, 6.53], [-4.44, 5.88, 7.91], [2.66, 7.73, 8.03], [0.89, 7.76, 8.64], [2.66, 9.63, 8.77], [-4.44, 4.91, 9.33], [0.88, 11.46, 9.79], [2.66, 7.07, 10.27], [0.88, 7.38, 10.72], [0.89, 8.91, 11.25], [-4.44, 4.53, 11.42], [0.88, 10.82, 12.02], [0.89, 6.4, 12.15], [2.66, 8.2, 13.52], [0.89, 10.4, 13.53], [-4.44, 5.95, 14.9], [2.66, 7.8, 15.05], [0.89, 7.81, 15.65], [2.66, 9.67, 15.8], [-4.44, 4.97, 16.33], [0.89, 11.54, 16.8], [2.66, 7.1, 17.25], [0.89, 7.41, 17.72], [0.89, 8.96, 18.25], [-4.44, 4.58, 18.4], [0.89, 10.83, 19.0], [0.89, 6.44, 19.15], [2.66, 8.24, 20.52], [0.89, 10.43, 20.53], [-4.44, 6.01, 21.92], [2.66, 7.88, 22.03], [0.88, 7.89, 22.66], [2.66, 9.75, 22.81], [-4.43, 5.04, 23.32], [0.89, 11.57, 23.84], [2.66, 7.21, 24.29], [0.88, 7.55, 24.66], [0.88, 9.05, 25.25], [-4.44, 4.66, 25.51], [0.86, 11.01, 25.97], [0.89, 6.54, 26.17], [0.74, 10.52, 27.49], [-0.88, 1.88, 6.53], [-0.89, 5.88, 7.91], [-0.89, 1.48, 8.03], [4.43, 7.76, 8.64], [-0.89, 3.38, 8.77], [-0.89, 4.91, 9.33], [-2.66, 5.21, 9.79], [-0.89, 0.82, 10.27], [4.43, 7.38, 10.72], [-2.66, 2.66, 11.25], [-0.89, 4.53, 11.42], [-2.66, 4.57, 12.02], [4.44, 6.4, 12.15], [-0.89, 1.95, 13.52], [-2.66, 4.15, 13.53], [-0.89, 5.95, 14.9], [-0.89, 1.55, 15.05], [4.44, 7.81, 15.65], [-0.89, 3.43, 15.8], [-0.89, 4.97, 16.33], [-2.66, 5.29, 16.8], [-0.89, 0.85, 17.25], [4.44, 7.41, 17.72], [-2.66, 2.71, 18.25], [-0.89, 4.58, 18.4], [-2.66, 4.58, 19.0], [4.44, 6.44, 19.15], [-0.89, 1.99, 20.52], [-2.66, 4.18, 20.53], [-0.89, 6.03, 21.92], [-0.88, 1.62, 22.03], [4.44, 7.88, 22.65], [-0.88, 3.49, 22.77], [-0.89, 5.02, 23.31], [-2.67, 5.33, 23.81], [-0.89, 0.96, 24.29], [4.43, 7.53, 24.67], [-2.66, 2.8, 25.23], [-0.87, 4.68, 25.33], [-2.63, 4.72, 25.98], [4.44, 6.55, 26.15], [-2.43, 4.25, 27.48], [1.58, 6.5, 39.55], [3.42, 8.58, 38.87], [-1.37, 8.58, 37.64], [0.45, 6.5, 36.93], [2.73, 8.58, 35.89], [4.52, 6.49, 35.05], [-0.33, 6.47, 33.62], [1.46, 8.56, 32.85], [3.75, 6.5, 31.67], [-1.54, 6.45, 31.04], [0.76, 8.57, 30.01], [2.58, 6.53, 29.08], [1.58, 10.66, 39.55], [-3.68, 6.5, 38.87], [5.73, 6.5, 37.64], [0.45, 10.66, 36.93], [-4.37, 6.49, 35.89], [-2.58, 4.41, 35.05], [-0.37, 10.65, 33.57], [-5.65, 6.51, 32.83], [-3.35, 4.41, 31.87], [-1.56, 10.65, 30.96], [-6.36, 6.5, 29.98], [-4.55, 4.41, 29.29], [1.58, 2.33, 39.55], [3.42, 4.41, 38.87], [-1.37, 4.42, 37.64], [0.45, 2.33, 36.93], [2.73, 4.41, 35.89], [-2.58, 8.57, 35.05], [-0.34, 2.35, 33.6], [1.51, 4.41, 32.85], [-3.36, 8.55, 31.65], [-1.55, 2.37, 31.01], [0.85, 4.4, 29.92], [2.57, 2.28, 29.06]], "relaxed_positions_A": [[-0.88, 8.13, 6.53], [6.21, 5.88, 7.91], [-0.89, 7.73, 8.03], [-2.66, 7.76, 8.64], [-0.89, 9.63, 8.77], [-0.89, 11.16, 9.33], [4.43, 5.21, 9.79], [-0.89, 7.07, 10.27], [-2.67, 7.38, 10.72], [-2.66, 8.91, 11.25], [-0.89, 10.78, 11.42], [4.43, 4.57, 12.02], [-2.66, 6.4, 12.15], [-0.89, 8.2, 13.52], [4.44, 4.15, 13.53], [6.21, 5.95, 14.9], [-0.89, 7.8, 15.05], [-2.66, 7.81, 15.65], [-0.89, 9.67, 15.8], [-0.89, 11.22, 16.33], [4.44, 5.29, 16.8], [-0.89, 7.1, 17.25], [-2.66, 7.41, 17.72], [-2.66, 8.96, 18.25], [-0.89, 10.83, 18.4], [4.44, 4.58, 19.0], [-2.66, 6.44, 19.15], [-0.89, 8.24, 20.52], [4.44, 4.18, 20.53], [6.22, 6.01, 21.92], [-0.89, 7.88, 22.03], [-2.67, 7.87, 22.65], [-0.89, 9.74, 22.79], [-0.9, 11.28, 23.33], [4.43, 5.35, 23.8], [-0.89, 7.18, 24.27], [-2.66, 7.5, 24.72], [-2.67, 9.02, 25.3], [-0.91, 10.91, 25.39], [4.43, 4.68, 26.01], [-2.65, 6.5, 26.15], [4.42, 4.31, 27.56], [-4.43, 8.13, 6.53], [2.66, 5.88, 7.91], [-4.43, 7.73, 8.03], [0.89, 1.51, 8.64], [2.66, 3.38, 8.77], [2.66, 4.91, 9.33], [0.88, 5.21, 9.79], [-4.44, 7.07, 10.27], [0.88, 1.13, 10.72], [0.89, 2.66, 11.25], [2.66, 4.53, 11.42], [0.88, 4.57, 12.02], [-6.21, 6.4, 12.15], [-4.44, 8.2, 13.52], [0.89, 4.15, 13.53], [2.66, 5.95, 14.9], [-4.44, 7.8, 15.05], [0.89, 1.56, 15.65], [2.66, 3.43, 15.8], [2.66, 4.97, 16.33], [0.89, 5.29, 16.8], [-4.44, 7.1, 17.25], [0.89, 1.16, 17.72], [0.89, 2.71, 18.25], [2.66, 4.58, 18.4], [0.89, 4.58, 19.0], [-6.21, 6.44, 19.15], [-4.44, 8.24, 20.52], [0.89, 4.18, 20.53], [2.65, 6.01, 21.91], [-4.44, 7.88, 22.03], [0.89, 1.62, 22.65], [2.66, 3.5, 22.79], [2.67, 5.04, 23.32], [0.89, 5.34, 23.82], [-4.44, 7.16, 24.28], [0.89, 1.25, 24.7], [0.89, 2.77, 25.26], [2.66, 4.66, 25.42], [0.88, 4.71, 25.94], [-6.22, 6.52, 26.17], [0.79, 4.25, 27.49], [2.66, 8.13, 6.53], [-4.44, 5.88, 7.91], [2.66, 7.73, 8.03], [0.89, 7.76, 8.64], [2.66, 9.63, 8.77], [-4.44, 4.91, 9.33], [0.88, 11.46, 9.79], [2.66, 7.07, 10.27], [0.88, 7.38, 10.72], [0.89, 8.91, 11.25], [-4.44, 4.53, 11.42], [0.88, 10.82, 12.02], [0.89, 6.4, 12.15], [2.66, 8.2, 13.52], [0.89, 10.4, 13.53], [-4.44, 5.95, 14.9], [2.66, 7.8, 15.05], [0.89, 7.81, 15.65], [2.66, 9.67, 15.8], [-4.44, 4.97, 16.33], [0.89, 11.54, 16.8], [2.66, 7.1, 17.25], [0.89, 7.41, 17.72], [0.89, 8.96, 18.25], [-4.44, 4.58, 18.4], [0.89, 10.83, 19.0], [0.89, 6.44, 19.15], [2.66, 8.24, 20.52], [0.89, 10.43, 20.53], [-4.45, 6.01, 21.93], [2.66, 7.88, 22.03], [0.88, 7.88, 22.64], [2.66, 9.74, 22.8], [-4.44, 5.04, 23.33], [0.89, 11.58, 23.84], [2.66, 7.17, 24.26], [0.88, 7.51, 24.68], [0.89, 9.03, 25.26], [-4.44, 4.66, 25.47], [0.86, 10.95, 25.96], [0.89, 6.52, 26.15], [0.76, 10.5, 27.5], [-0.88, 1.88, 6.53], [-0.89, 5.88, 7.91], [-0.89, 1.48, 8.03], [4.43, 7.76, 8.64], [-0.89, 3.38, 8.77], [-0.89, 4.91, 9.33], [-2.66, 5.21, 9.79], [-0.89, 0.82, 10.27], [4.43, 7.38, 10.72], [-2.66, 2.66, 11.25], [-0.89, 4.53, 11.42], [-2.66, 4.57, 12.02], [4.44, 6.4, 12.15], [-0.89, 1.95, 13.52], [-2.66, 4.15, 13.53], [-0.89, 5.95, 14.9], [-0.89, 1.55, 15.05], [4.44, 7.81, 15.65], [-0.89, 3.43, 15.8], [-0.89, 4.97, 16.33], [-2.66, 5.29, 16.8], [-0.89, 0.85, 17.25], [4.44, 7.41, 17.72], [-2.66, 2.71, 18.25], [-0.89, 4.58, 18.4], [-2.66, 4.58, 19.0], [4.44, 6.44, 19.15], [-0.89, 1.99, 20.52], [-2.66, 4.18, 20.53], [-0.89, 6.02, 21.91], [-0.89, 1.62, 22.03], [4.44, 7.87, 22.64], [-0.89, 3.49, 22.78], [-0.89, 5.03, 23.31], [-2.67, 5.34, 23.81], [-0.89, 0.92, 24.27], [4.43, 7.49, 24.69], [-2.66, 2.78, 25.25], [-0.88, 4.66, 25.35], [-2.63, 4.67, 25.98], [4.43, 6.52, 26.14], [-2.46, 4.23, 27.5], [1.65, 6.48, 39.5], [3.48, 8.57, 38.82], [-1.3, 8.57, 37.59], [0.52, 6.48, 36.88], [2.8, 8.56, 35.84], [4.59, 6.48, 34.99], [-0.33, 6.45, 33.54], [1.5, 8.55, 32.87], [3.75, 6.49, 31.72], [-1.59, 6.43, 30.98], [0.77, 8.53, 30.07], [2.59, 6.54, 29.11], [1.65, 10.65, 39.5], [-3.61, 6.48, 38.82], [5.8, 6.49, 37.59], [0.52, 10.65, 36.88], [-4.3, 6.48, 35.84], [-2.51, 4.4, 34.99], [-0.39, 10.65, 33.46], [-5.61, 6.49, 32.85], [-3.37, 4.4, 31.89], [-1.59, 10.65, 30.88], [-6.35, 6.51, 30.04], [-4.6, 4.4, 29.3], [1.65, 2.32, 39.5], [3.48, 4.4, 38.82], [-1.3, 4.4, 37.59], [0.52, 2.32, 36.88], [2.8, 4.4, 35.84], [-2.51, 8.56, 34.99], [-0.34, 2.35, 33.52], [1.56, 4.4, 32.86], [-3.35, 8.55, 31.71], [-1.6, 2.36, 30.97], [0.89, 4.39, 29.94], [2.59, 2.25, 29.1]], "largest_force_eV_per_A": 0.025}, "notes_on_the_results": {"warnings": ["The Fermi level has reached r²SCAN's own conduction band, whose carriers hold it back, so the barriers are less sure. The edges are read just behind the relaxed atoms.", "Sb has few states at its Fermi level, which its faces, strain or doping can therefore move, and it's calculated without spin–orbit coupling."]}, "run_times": ["structure search with the learned potential PET-MAD and D3 (204 atoms): 456 s on 16 vCPUs (AMD EPYC).", "r²SCAN+rVV10 potentials and edges of a bulk crystal in our DFT code (14 atoms): 6 s on 16 vCPUs (AMD EPYC).", "HSE06 band edges of a bulk crystal in our DFT code (14 atoms): 11 s on 16 vCPUs (AMD EPYC).", "r²SCAN+rVV10 relaxation of a slab in our DFT code, 3 runs (36 to 204 atoms): 34 to 411 s each on 16 vCPUs (AMD EPYC).", "r²SCAN+rVV10 single point of a slab in our DFT code, 2 runs (168 to 204 atoms): 331 to 1,145 s each on 60 vCPUs (AMD EPYC, Intel Xeon).", "r²SCAN+rVV10 single point of a slab in our DFT code (36 atoms): 36 s on 16 vCPUs (AMD EPYC)."]}